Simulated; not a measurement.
{"series": "Paramagnetic pairs with a vacancy of O in crystalline InGaZnO₄, with Ga and Zn ordered in rows, at the charge +1", "what_changes": "its partner (a small v is a vacancy)", "about": "These values are gathered from the members' own records, and the series may have further members that aren't given here. A pair of members is compared in the methods that have both. The methods disagree on it if two put it in opposite orders, each by more than any stated margin, and it's otherwise too close to tell if one is within that margin. Signs are counted likewise. A percentage is null where the mean size is within the margin. Agreement between methods doesn't show that they're right.", "quantities": [{"quantity": "the principal hyperfine coupling of ⁶⁹Ga, for the shell and along the axis where it's largest in HSE06, in MHz", "methods_and_checks": ["These are calculated by DFT in VASP, in HSE06, a dielectric-dependent PBE0, r²SCAN and PBEsol, all at HSE06's static structure, with no spin–orbit coupling. Even in the hybrids, a small isotropic part can be off by tens of per cent or more for that reason, as each record's tests on radicals show. Each cell has one k-point. For the same spin density a coupling goes as 1/S. Against measured couplings, HSE06's median error in size was 7% for nuclei other than transition-metal guests' own, which passed our check, and 39% for those, which missed it: d³ and d⁵ ions were too small, and the d⁷ and d⁸ ions of Co, Ni and Cu too large."], "members": [{"member": "v_O, S = 1/2", "note": "on site 4 of O's 4 kinds (3 In and 1 Zn at a mean 2.12 Å in the crystal) and site 4 of O's 4 kinds (3 In and 1 Zn at a mean 2.12 Å in the crystal); never the lowest charge. In PBEsol this coupling differs between the one k-point and a mesh by 23% of the larger.", "HSE06": 15.5, "DD-PBE0": 15.1, "r²SCAN": 22.4, "PBEsol": 48.4}, {"member": "v_Zn, S = 1/2", "note": "on site 1 of O's 4 kinds (2 Ga and 2 Zn at a mean 1.99 Å in the crystal)", "HSE06": -9.39, "DD-PBE0": -9.22, "r²SCAN": -19.4, "PBEsol": -20.5}], "agreement": {"margin": 1.0, "all methods": {"on_each_member's_sign": {"agree": 2, "disagree": 0}, "on_each_pair's_order": {"agree": 1, "disagree": 0}}, "DD-PBE0 against HSE06": {"on_each_member's_sign": {"agree": 2, "disagree": 0}, "on_each_pair's_order": {"agree": 1, "disagree": 0}, "mean_difference": -0.115, "mean_absolute_difference_as_percent_of_the_mean_size": 2.3, "mean_absolute_difference_in_changes_between_members_as_percent_of_their_mean_size": 2.3}, "r²SCAN against HSE06": {"on_each_member's_sign": {"agree": 2, "disagree": 0}, "on_each_pair's_order": {"agree": 1, "disagree": 0}, "mean_difference": -1.55, "mean_absolute_difference_as_percent_of_the_mean_size": 67.9, "mean_absolute_difference_in_changes_between_members_as_percent_of_their_mean_size": 67.9}, "PBEsol against HSE06": {"on_each_member's_sign": {"agree": 2, "disagree": 0}, "on_each_pair's_order": {"agree": 1, "disagree": 0}, "mean_difference": 10.9, "mean_absolute_difference_as_percent_of_the_mean_size": 176.8, "mean_absolute_difference_in_changes_between_members_as_percent_of_their_mean_size": 176.8}}}, {"quantity": "the principal hyperfine coupling of ¹¹⁵In, for the shell and along the axis where it's largest in HSE06, in MHz", "methods_and_checks": ["These are calculated by DFT in VASP, in HSE06, a dielectric-dependent PBE0, r²SCAN and PBEsol, all at HSE06's static structure, with no spin–orbit coupling. Even in the hybrids, a small isotropic part can be off by tens of per cent or more for that reason, as each record's tests on radicals show. Each cell has one k-point. For the same spin density a coupling goes as 1/S. Against measured couplings, HSE06's median error in size was 7% for nuclei other than transition-metal guests' own, which passed our check, and 39% for those, which missed it: d³ and d⁵ ions were too small, and the d⁷ and d⁸ ions of Co, Ni and Cu too large."], "members": [{"member": "v_O, S = 1/2", "note": "on site 4 of O's 4 kinds (3 In and 1 Zn at a mean 2.12 Å in the crystal) and site 4 of O's 4 kinds (3 In and 1 Zn at a mean 2.12 Å in the crystal); never the lowest charge. In PBEsol this coupling differs between the one k-point and a mesh by 15% of the larger.", "HSE06": 1209.0, "DD-PBE0": 1191.0, "r²SCAN": 1210.0, "PBEsol": 1005.0}, {"member": "v_Zn, S = 1/2", "note": "on site 1 of O's 4 kinds (2 Ga and 2 Zn at a mean 1.99 Å in the crystal)", "HSE06": -209.0, "DD-PBE0": -206.0, "r²SCAN": -216.0, "PBEsol": -146.0}], "agreement": {"margin": 1.0, "all methods": {"on_each_member's_sign": {"agree": 2, "disagree": 0}, "on_each_pair's_order": {"agree": 1, "disagree": 0}}, "DD-PBE0 against HSE06": {"on_each_member's_sign": {"agree": 2, "disagree": 0}, "on_each_pair's_order": {"agree": 1, "disagree": 0}, "mean_difference": -7.5, "mean_absolute_difference_as_percent_of_the_mean_size": 1.5, "mean_absolute_difference_in_changes_between_members_as_percent_of_their_mean_size": 1.5}, "r²SCAN against HSE06": {"on_each_member's_sign": {"agree": 2, "disagree": 0}, "on_each_pair's_order": {"agree": 1, "disagree": 0}, "mean_difference": -3.0, "mean_absolute_difference_as_percent_of_the_mean_size": 0.6, "mean_absolute_difference_in_changes_between_members_as_percent_of_their_mean_size": 0.6}, "PBEsol against HSE06": {"on_each_member's_sign": {"agree": 2, "disagree": 0}, "on_each_pair's_order": {"agree": 1, "disagree": 0}, "mean_difference": -70.5, "mean_absolute_difference_as_percent_of_the_mean_size": 18.8, "mean_absolute_difference_in_changes_between_members_as_percent_of_their_mean_size": 18.8}}}, {"quantity": "the principal hyperfine coupling of ¹⁷O, for the shell and along the axis where it's largest in HSE06, in MHz", "methods_and_checks": ["These are calculated by DFT in VASP, in HSE06, a dielectric-dependent PBE0, r²SCAN and PBEsol, all at HSE06's static structure, with no spin–orbit coupling. Even in the hybrids, a small isotropic part can be off by tens of per cent or more for that reason, as each record's tests on radicals show. Each cell has one k-point. For the same spin density a coupling goes as 1/S. Against measured couplings, HSE06's median error in size was 7% for nuclei other than transition-metal guests' own, which passed our check, and 39% for those, which missed it: d³ and d⁵ ions were too small, and the d⁷ and d⁸ ions of Co, Ni and Cu too large."], "members": [{"member": "v_O, S = 1/2", "note": "on site 4 of O's 4 kinds (3 In and 1 Zn at a mean 2.12 Å in the crystal) and site 4 of O's 4 kinds (3 In and 1 Zn at a mean 2.12 Å in the crystal); never the lowest charge. In PBEsol this coupling differs between the one k-point and a mesh by 16% of the larger.", "HSE06": -30.3, "DD-PBE0": -30.3, "r²SCAN": -30.1, "PBEsol": -24.6}, {"member": "v_Zn, S = 1/2", "note": "on site 1 of O's 4 kinds (2 Ga and 2 Zn at a mean 1.99 Å in the crystal)", "HSE06": -292.0, "DD-PBE0": -292.0, "r²SCAN": -268.0, "PBEsol": -153.0}], "agreement": {"margin": 1.0, "all methods": {"on_each_member's_sign": {"agree": 2, "disagree": 0}, "on_each_pair's_order": {"agree": 1, "disagree": 0}}, "DD-PBE0 against HSE06": {"on_each_member's_sign": {"agree": 2, "disagree": 0}, "on_each_pair's_order": {"agree": 1, "disagree": 0}, "mean_difference": 0.0, "mean_absolute_difference_as_percent_of_the_mean_size": 0.0, "mean_absolute_difference_in_changes_between_members_as_percent_of_their_mean_size": 0.0}, "r²SCAN against HSE06": {"on_each_member's_sign": {"agree": 2, "disagree": 0}, "on_each_pair's_order": {"agree": 1, "disagree": 0}, "mean_difference": 12.1, "mean_absolute_difference_as_percent_of_the_mean_size": 7.5, "mean_absolute_difference_in_changes_between_members_as_percent_of_their_mean_size": 9.1}, "PBEsol against HSE06": {"on_each_member's_sign": {"agree": 2, "disagree": 0}, "on_each_pair's_order": {"agree": 1, "disagree": 0}, "mean_difference": 72.3, "mean_absolute_difference_as_percent_of_the_mean_size": 44.9, "mean_absolute_difference_in_changes_between_members_as_percent_of_their_mean_size": 50.9}}}, {"quantity": "the principal hyperfine coupling of ⁶⁷Zn, for the shell and along the axis where it's largest in HSE06, in MHz", "methods_and_checks": ["These are calculated by DFT in VASP, in HSE06, a dielectric-dependent PBE0, r²SCAN and PBEsol, all at HSE06's static structure, with no spin–orbit coupling. Even in the hybrids, a small isotropic part can be off by tens of per cent or more for that reason, as each record's tests on radicals show. Each cell has one k-point. For the same spin density a coupling goes as 1/S. Against measured couplings, HSE06's median error in size was 7% for nuclei other than transition-metal guests' own, which passed our check, and 39% for those, which missed it: d³ and d⁵ ions were too small, and the d⁷ and d⁸ ions of Co, Ni and Cu too large."], "members": [{"member": "v_O, S = 1/2", "note": "on site 4 of O's 4 kinds (3 In and 1 Zn at a mean 2.12 Å in the crystal) and site 4 of O's 4 kinds (3 In and 1 Zn at a mean 2.12 Å in the crystal); never the lowest charge", "HSE06": 21.3, "DD-PBE0": 21.1, "r²SCAN": 22.9, "PBEsol": 24.0}, {"member": "v_Zn, S = 1/2", "note": "on site 1 of O's 4 kinds (2 Ga and 2 Zn at a mean 1.99 Å in the crystal)", "HSE06": -3.51, "DD-PBE0": -3.4, "r²SCAN": -6.67, "PBEsol": -6.41}], "agreement": {"margin": 1.0, "all methods": {"on_each_member's_sign": {"agree": 2, "disagree": 0}, "on_each_pair's_order": {"agree": 1, "disagree": 0}}, "DD-PBE0 against HSE06": {"on_each_member's_sign": {"agree": 2, "disagree": 0}, "on_each_pair's_order": {"agree": 1, "disagree": 0}, "mean_difference": -0.045, "mean_absolute_difference_as_percent_of_the_mean_size": 1.2, "mean_absolute_difference_in_changes_between_members_as_percent_of_their_mean_size": 1.2}, "r²SCAN against HSE06": {"on_each_member's_sign": {"agree": 2, "disagree": 0}, "on_each_pair's_order": {"agree": 1, "disagree": 0}, "mean_difference": -0.78, "mean_absolute_difference_as_percent_of_the_mean_size": 19.2, "mean_absolute_difference_in_changes_between_members_as_percent_of_their_mean_size": 19.2}, "PBEsol against HSE06": {"on_each_member's_sign": {"agree": 2, "disagree": 0}, "on_each_pair's_order": {"agree": 1, "disagree": 0}, "mean_difference": -0.1, "mean_absolute_difference_as_percent_of_the_mean_size": 22.6, "mean_absolute_difference_in_changes_between_members_as_percent_of_their_mean_size": 22.6}}}]}